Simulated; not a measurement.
{"series": "Fe clusters on monolayer MoS₂", "what_changes": "the number of atoms", "about": "These values are gathered from the members' own records, and the series may have further members that aren't given here. A pair of members is compared in the methods that have both. The methods disagree on it if two put it in opposite orders, each by more than any stated margin, and it's otherwise too close to tell if one is within that margin. Signs are counted likewise. A percentage is null where the mean size is within the margin. Agreement between methods doesn't show that they're right.", "quantities": [{"quantity": "heaped less flat, for the whole cluster (positive if flat is lower), in eV", "methods_and_checks": ["Slab DFT in our DFT code, on the lowest flat and heaped clusters that a search with learned potentials and DFT found. Each semilocal method relaxed those, and any hybrid's or VASP's values are single points. A positive binding is a gain. One that breaks or much stretches a bond of the slab counts as reacted, and is used only where no other was found, or where most clusters react. A cluster is heaped if an atom sits on top of others, or stands over 1.2 Å above one and clearly further from the slab, so an upright one counts. Any other is called flat, and can be tilted, puckered or even three-dimensional. Either may be a saddle. This method missed our own marks against measurements. In r²SCAN+rVV10, dimers' binding on metals had a median error of 47% (0.09 eV; always guessing the measured median gives 34%), too strong in 6 of 14, with the right sign in 10 of 11 changes over 0.1 eV. Lone atoms' binding, nearly all on metals, had a median error of 26% (0.53 eV; always guessing the measured median gives 15%), too strong in 21 of 26, with the right sign in 48 of 62 changes over 0.1 eV. Whether the flat cluster of six is the lower gave the observed wetting in 50 of 59 pairs, and wrongly said 'wets' in 9 and 'does not wet' in 0, while guessing that metals alone are wetted gets 50. No nitride, silica or passivated face was among these. The search can miss a form's lowest cluster, and the slab, its mesh or a sheet's cell can be too small. A search of twice the effort from another seed, on 25 random pairs whose surface mostly stays intact, ended over 0.1 eV lower for 8 of 129 structures and as much higher for 1 (by at most 1.2 eV, or 11% of that one's binding against free atoms). It found 6 forms that the first hadn't, and missed 3. With a denser mesh (and a metal one layer thicker) or a wider sheet, the binding per atom of 12 clusters of four against free atoms moved by at most 0.09 eV (2%). Heaped less flat moved by at most 0.11 eV (10% of its mean size), but for one case whose new search missed the lowest heap, by 2.0 eV."], "members": [{"member": "2 atoms", "note": "A reacted structure lies 1.3 eV lower in r²SCAN+rVV10. Its own record lists doubts.", "r²SCAN+rVV10": 0.52, "HSE06+D3(BJ)": 0.21}, {"member": "3 atoms", "note": "A reacted structure lies 2.7 eV lower in r²SCAN+rVV10. Its own record lists doubts.", "r²SCAN+rVV10": 0.3, "rev-vdW-DF2": -0.07}, {"member": "4 atoms", "note": "Its flat form's atoms differ in height by 1.1 Å, so that form isn't a level layer. Its own record lists doubts.", "r²SCAN+rVV10": -0.78, "PBEsol": -1.13, "rev-vdW-DF2": -0.92, "HSE06+D3(BJ)": -0.24, "r²SCAN+rVV10 in VASP": -0.78}, {"member": "5 atoms", "note": "Its flat form's atoms differ in height by 0.9 Å, so that form isn't a level layer. A reacted structure lies 1.0 eV lower in r²SCAN+rVV10. Its own record lists doubts.", "r²SCAN+rVV10": -0.87, "PBEsol": -0.98, "rev-vdW-DF2": -1.03}, {"member": "6 atoms", "note": "Its flat form's atoms differ in height by 0.9 Å, so that form isn't a level layer. Its own record lists doubts.", "r²SCAN+rVV10": -1.33, "PBEsol": -1.38, "rev-vdW-DF2": -1.89, "HSE06+D3(BJ)": 0.35}], "agreement": {"margin": 0.05, "all methods": {"on_each_member's_sign": {"agree": 3, "disagree": 2}, "on_each_pair's_order": {"agree": 5, "disagree": 3}}, "rev-vdW-DF2 against r²SCAN+rVV10": {"on_each_member's_sign": {"agree": 3, "disagree": 1}, "on_each_pair's_order": {"agree": 6, "disagree": 0}, "mean_difference": -0.307, "mean_absolute_difference_as_percent_of_the_mean_size": 37.5, "mean_absolute_difference_in_changes_between_members_as_percent_of_their_mean_size": 29.5}, "HSE06+D3(BJ) against r²SCAN+rVV10": {"on_each_member's_sign": {"agree": 2, "disagree": 1}, "on_each_pair's_order": {"agree": 1, "disagree": 2}, "mean_difference": 0.637, "mean_absolute_difference_as_percent_of_the_mean_size": 96.2, "mean_absolute_difference_in_changes_between_members_as_percent_of_their_mean_size": 107.6}, "PBEsol against r²SCAN+rVV10": {"on_each_member's_sign": {"agree": 3, "disagree": 0}, "on_each_pair's_order": {"agree": 2, "disagree": 1}, "mean_difference": -0.17, "mean_absolute_difference_as_percent_of_the_mean_size": 17.1, "mean_absolute_difference_in_changes_between_members_as_percent_of_their_mean_size": 54.5}}}, {"quantity": "binding of the last atom, against a lone adatom, in eV", "methods_and_checks": ["Slab DFT in our DFT code, on the lowest flat and heaped clusters that a search with learned potentials and DFT found. Each semilocal method relaxed those, and any hybrid's or VASP's values are single points. A positive binding is a gain. One that breaks or much stretches a bond of the slab counts as reacted, and is used only where no other was found, or where most clusters react. A cluster is heaped if an atom sits on top of others, or stands over 1.2 Å above one and clearly further from the slab, so an upright one counts. Any other is called flat, and can be tilted, puckered or even three-dimensional. Either may be a saddle. This method missed our own marks against measurements. In r²SCAN+rVV10, dimers' binding on metals had a median error of 47% (0.09 eV; always guessing the measured median gives 34%), too strong in 6 of 14, with the right sign in 10 of 11 changes over 0.1 eV. Lone atoms' binding, nearly all on metals, had a median error of 26% (0.53 eV; always guessing the measured median gives 15%), too strong in 21 of 26, with the right sign in 48 of 62 changes over 0.1 eV. Whether the flat cluster of six is the lower gave the observed wetting in 50 of 59 pairs, and wrongly said 'wets' in 9 and 'does not wet' in 0, while guessing that metals alone are wetted gets 50. No nitride, silica or passivated face was among these. The search can miss a form's lowest cluster, and the slab, its mesh or a sheet's cell can be too small. A search of twice the effort from another seed, on 25 random pairs whose surface mostly stays intact, ended over 0.1 eV lower for 8 of 129 structures and as much higher for 1 (by at most 1.2 eV, or 11% of that one's binding against free atoms). It found 6 forms that the first hadn't, and missed 3. With a denser mesh (and a metal one layer thicker) or a wider sheet, the binding per atom of 12 clusters of four against free atoms moved by at most 0.09 eV (2%). Heaped less flat moved by at most 0.11 eV (10% of its mean size), but for one case whose new search missed the lowest heap, by 2.0 eV."], "members": [{"member": "2 atoms", "note": "A reacted structure lies 1.3 eV lower in r²SCAN+rVV10. Its own record lists doubts.", "r²SCAN+rVV10": 0.31, "PBEsol": 0.64, "rev-vdW-DF2": 0.55, "HSE06+D3(BJ)": 0.43}, {"member": "3 atoms", "note": "A reacted structure lies 2.7 eV lower in r²SCAN+rVV10. Its own record lists doubts.", "r²SCAN+rVV10": 1.06, "PBEsol": 0.72, "rev-vdW-DF2": 0.88}, {"member": "4 atoms", "note": "Its flat form's atoms differ in height by 1.1 Å, so that form isn't a level layer. Its own record lists doubts.", "r²SCAN+rVV10": 1.39, "PBEsol": 1.64, "rev-vdW-DF2": 1.65}, {"member": "5 atoms", "note": "Its flat form's atoms differ in height by 0.9 Å, so that form isn't a level layer. A reacted structure lies 1.0 eV lower in r²SCAN+rVV10. Its own record lists doubts.", "r²SCAN+rVV10": 1.13, "PBEsol": 1.11, "rev-vdW-DF2": 1.15}, {"member": "6 atoms", "note": "Its flat form's atoms differ in height by 0.9 Å, so that form isn't a level layer. Its own record lists doubts.", "r²SCAN+rVV10": 1.51, "PBEsol": 1.27, "rev-vdW-DF2": 1.5}], "agreement": {"margin": 0.05, "all methods": {"on_each_member's_sign": {"agree": 5, "disagree": 0}, "on_each_pair's_order": {"agree": 9, "disagree": 1}}, "PBEsol against r²SCAN+rVV10": {"on_each_member's_sign": {"agree": 5, "disagree": 0}, "on_each_pair's_order": {"agree": 9, "disagree": 1}, "mean_difference": -0.004, "mean_absolute_difference_as_percent_of_the_mean_size": 21.9, "mean_absolute_difference_in_changes_between_members_as_percent_of_their_mean_size": 67.0}, "rev-vdW-DF2 against r²SCAN+rVV10": {"on_each_member's_sign": {"agree": 5, "disagree": 0}, "on_each_pair's_order": {"agree": 9, "disagree": 1}, "mean_difference": 0.066, "mean_absolute_difference_as_percent_of_the_mean_size": 13.1, "mean_absolute_difference_in_changes_between_members_as_percent_of_their_mean_size": 41.4}}}, {"quantity": "energy per atom over the bulk metal, in eV", "methods_and_checks": ["Slab DFT in our DFT code, on the lowest flat and heaped clusters that a search with learned potentials and DFT found. Each semilocal method relaxed those, and any hybrid's or VASP's values are single points. A positive binding is a gain. One that breaks or much stretches a bond of the slab counts as reacted, and is used only where no other was found, or where most clusters react. A cluster is heaped if an atom sits on top of others, or stands over 1.2 Å above one and clearly further from the slab, so an upright one counts. Any other is called flat, and can be tilted, puckered or even three-dimensional. Either may be a saddle. This method missed our own marks against measurements. In r²SCAN+rVV10, dimers' binding on metals had a median error of 47% (0.09 eV; always guessing the measured median gives 34%), too strong in 6 of 14, with the right sign in 10 of 11 changes over 0.1 eV. Lone atoms' binding, nearly all on metals, had a median error of 26% (0.53 eV; always guessing the measured median gives 15%), too strong in 21 of 26, with the right sign in 48 of 62 changes over 0.1 eV. Whether the flat cluster of six is the lower gave the observed wetting in 50 of 59 pairs, and wrongly said 'wets' in 9 and 'does not wet' in 0, while guessing that metals alone are wetted gets 50. No nitride, silica or passivated face was among these. The search can miss a form's lowest cluster, and the slab, its mesh or a sheet's cell can be too small. A search of twice the effort from another seed, on 25 random pairs whose surface mostly stays intact, ended over 0.1 eV lower for 8 of 129 structures and as much higher for 1 (by at most 1.2 eV, or 11% of that one's binding against free atoms). It found 6 forms that the first hadn't, and missed 3. With a denser mesh (and a metal one layer thicker) or a wider sheet, the binding per atom of 12 clusters of four against free atoms moved by at most 0.09 eV (2%). Heaped less flat moved by at most 0.11 eV (10% of its mean size), but for one case whose new search missed the lowest heap, by 2.0 eV."], "members": [{"member": "2 atoms", "note": "A reacted structure lies 1.3 eV lower in r²SCAN+rVV10. Its own record lists doubts.", "r²SCAN+rVV10": 2.66, "PBEsol": 2.46, "rev-vdW-DF2": 2.47}, {"member": "3 atoms", "note": "A reacted structure lies 2.7 eV lower in r²SCAN+rVV10. Its own record lists doubts.", "r²SCAN+rVV10": 2.36, "PBEsol": 2.33, "rev-vdW-DF2": 2.27}, {"member": "4 atoms", "note": "Its flat form's atoms differ in height by 1.1 Å, so that form isn't a level layer. Its own record lists doubts.", "r²SCAN+rVV10": 2.13, "PBEsol": 2.03, "rev-vdW-DF2": 1.98}, {"member": "5 atoms", "note": "Its flat form's atoms differ in height by 0.9 Å, so that form isn't a level layer. A reacted structure lies 1.0 eV lower in r²SCAN+rVV10. Its own record lists doubts.", "r²SCAN+rVV10": 2.04, "PBEsol": 1.96, "rev-vdW-DF2": 1.9}, {"member": "6 atoms", "note": "Its flat form's atoms differ in height by 0.9 Å, so that form isn't a level layer. Its own record lists doubts.", "r²SCAN+rVV10": 1.92, "PBEsol": 1.89, "rev-vdW-DF2": 1.79}], "agreement": {"margin": 0.04, "all methods": {"on_each_member's_sign": {"agree": 5, "disagree": 0}, "on_each_pair's_order": {"agree": 10, "disagree": 0}}, "PBEsol against r²SCAN+rVV10": {"on_each_member's_sign": {"agree": 5, "disagree": 0}, "on_each_pair's_order": {"agree": 10, "disagree": 0}, "mean_difference": -0.088, "mean_absolute_difference_as_percent_of_the_mean_size": 4.0, "mean_absolute_difference_in_changes_between_members_as_percent_of_their_mean_size": 22.8}, "rev-vdW-DF2 against r²SCAN+rVV10": {"on_each_member's_sign": {"agree": 5, "disagree": 0}, "on_each_pair's_order": {"agree": 10, "disagree": 0}, "mean_difference": -0.14, "mean_absolute_difference_as_percent_of_the_mean_size": 6.3, "mean_absolute_difference_in_changes_between_members_as_percent_of_their_mean_size": 12.2}}}]}